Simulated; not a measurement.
{"formula": "Ti2Te3", "space_group": "P-31c", "property": "orbital make-up of the electronic states", "method": {"name": "r²SCAN+rVV10, with Löwdin's projections of the states", "program": "our DFT code", "known_error": "In our tests on 61 crystals, our DFT code and VASP agreed within 0.05 eV on a centre and 1 point on a share nine times in ten, but another choice of orbitals often changes a share by 10 to 60% of itself, and typically moves a centre by 0.1 eV, or by 0.3 for an early metal's d and 0.7 for a metal's p."}, "notes": ["Our DFT code projects the states on free atoms' orbitals, made orthogonal by Löwdin's method, and our own script averages over energy, so counts and shares are approximate.", "A shell's centre is the mean energy of the middle 80% of its filled states, over all its element's atoms, and its marks are the means around their 10% and 90% points. Its count includes its share of the bonds, so a formally empty shell has one too.", "Energies are from the Fermi level, and states are counted down to −17 eV. A shell may have gaps between its marks, so its centre is a mean and needn't be a level. Weight in a distant band can pull a mark far out, and the centre too.", "Densities of states are of both spins, and are converged to about 5%, except beside narrow peaks and in dips. Those at the Fermi level are averaged over about 0.1 eV, so beside a steep edge they take in its tail.", "The rest of the states lies in shells that aren't named, such as most elements' outer s, or in no orbital, as between the atoms. Most metals' empty p shells aren't projected on, so their neighbours' counts and shares take in part of that weight.", "These states are calculated without spin–orbit coupling, which would split Te 5p.", "The remaining notes are on the crystal's structure and ground state.", "r²SCAN+rVV10 can give a metal moments that are too large, or that the real one lacks, and can choose the wrong order."], "caution": "The crystal's structure or ground state is in some doubt; see the notes after the results.", "values": {"filled_shells": {"Ti 3d": {"electrons_per_atom": 2.9, "centre_eV": -2.2, "lower_mark_eV": -5.7, "upper_mark_eV": -0.3}, "Te 5s": {"electrons_per_atom": 1.8, "centre_eV": -11.77, "lower_mark_eV": -12.6, "upper_mark_eV": -9.8}, "Te 5p": {"electrons_per_atom": 4.5, "centre_eV": -3.44, "lower_mark_eV": -5.3, "upper_mark_eV": -1.8}}, "states_at_the_fermi_level_per_eV_per_atom": 0.46, "mean_states_per_eV_per_atom_in_ranges_from_the_fermi_level": {"−1.5 to 0 eV": 0.38, "−0.3 to 0 eV": 0.53, "0 to 0.3 eV": 0.59, "0 to 1.5 eV": 1.17}, "shares_at_the_fermi_level_percent": {"Ti 3d": 84, "Te 5p": 11, "Te 5s": 1, "the rest": 5}, "states_at_the_fermi_level_per_eV_per_atom_of_its_element": {"Ti 3d": 0.96, "Te 5s": 0.004, "Te 5p": 0.086}}, "structure": {"cell": {"a": 6.793, "c": 12.579}, "sites": [["Ti", "2b", 0, 0, 0], ["Ti", "2c", "1/3", "2/3", 0.25], ["Ti", "4f", "1/3", "2/3", 0.0096], ["Te", "12i", 0.011, 0.3362, 0.6302]], "relaxed_in": "r²SCAN+rVV10", "starting_structure": "a guess, made by putting other elements into another crystal's structure, and relaxing or resizing it with learned potentials"}, "ground_state": {"method": "r²SCAN+rVV10", "program": "our DFT code", "energy_above_hull_meV_per_atom": 4, "magnetic_order": "ferromagnetic", "kind_of_order_is_decided_in_this_method": false}, "notes_on_the_results": {"notes": ["Within 1.5 eV of the Fermi level the density of states, per eV and atom and averaged over about 0.1 eV, is highest (1.65) at +0.60 eV. Within 1.5 eV of the Fermi level it is lowest (0.18) at −1.05 eV.", "The remaining notes are on the crystal's structure and ground state.", "The magnetic order is undecided, since the lowest states are too close to rank with confidence."]}, "run_times": {"this_property": ["Our DFT code, r²SCAN+rVV10 single point with density of states (20 atoms, 108 k-points, 726-point k-mesh for the density of states, spin-polarised): 2.2 min on 16 vCPUs (AMD EPYC)."]}}